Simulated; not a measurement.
{"series": "Adsorption of the compounds SiX4 on TiN(111), with a full layer of O in the places of the next N", "what_changes": "the ligands", "about": "These values are gathered from the members' own records, and the series may have further members that aren't given here. A pair of members is compared in the methods that have both. The methods disagree on it if two put it in opposite orders, each by more than any stated margin, and it's otherwise too close to tell if one is within that margin. Signs are counted likewise. A percentage is null where the mean size is within the margin. Agreement between methods doesn't show that they're right.", "quantities": [{"quantity": "adsorption energy, in eV", "methods_and_checks": ["Plane-wave PAW DFT, with one adsorbate in a periodic slab's cell. A learned potential proposed the poses, r²SCAN+rVV10 relaxed the best, and the other functionals took its lowest structure, which they relaxed again on metals and left as it was elsewhere, so another form may be lower in them. Each value is for the lowest structure found in which the adsorbate stays whole, counted from the clean slab and the free adsorbate, and is negative for binding. A member that reacted in every start, or in effect in its lowest structure, is missing. Reactions weren't searched for and no barrier was calculated, so a member with no remark on a lower product may be only metastable too. Members can also differ in their cell, as each one's coverage shows, and unlike surfaces in their slab's thickness and in how fully they're ended."], "members": [{"member": "SiH4", "note": "1.1 per nm²; no bond to the surface; its class is unchecked against measurements", "r²SCAN+rVV10": -0.21, "rev-vdW-DF2": -0.19, "vdW-DF2": -0.21}, {"member": "SiF4", "note": "1.1 per nm²; no bond to the surface; its class is unchecked against measurements", "r²SCAN+rVV10": -0.33, "rev-vdW-DF2": -0.23, "vdW-DF2": -0.27}, {"member": "SiCl4", "note": "1.1 per nm²; no bond to the surface; its class is unchecked against measurements", "r²SCAN+rVV10": -0.43, "rev-vdW-DF2": -0.36, "vdW-DF2": -0.4}, {"member": "SiMe4", "note": "1.1 per nm²; no bond to the surface; its class is unchecked against measurements", "r²SCAN+rVV10": -0.37, "rev-vdW-DF2": -0.32, "vdW-DF2": -0.36}, {"member": "Si(OEt)4", "note": "0.7 per nm²; O bonded to the surface's Ti at 2.12 Å, with 3 Ti–N bonds of the slab opened; its class is unchecked against measurements", "r²SCAN+rVV10": -1.78, "rev-vdW-DF2": -1.54, "vdW-DF2": -2.14}], "agreement": {"margin": 0.05, "all methods": {"on_each_member's_sign": {"agree": 5, "disagree": 0}, "on_each_pair's_order": {"agree": 7, "disagree": 0, "too_close_to_tell": 3}}, "rev-vdW-DF2 against r²SCAN+rVV10": {"on_each_member's_sign": {"agree": 5, "disagree": 0}, "on_each_pair's_order": {"agree": 7, "disagree": 0, "too_close_to_tell": 3}, "mean_difference": 0.096, "mean_absolute_difference_as_percent_of_the_mean_size": 15.4, "mean_absolute_difference_in_changes_between_members_as_percent_of_their_mean_size": 15.1}, "vdW-DF2 against r²SCAN+rVV10": {"on_each_member's_sign": {"agree": 5, "disagree": 0}, "on_each_pair's_order": {"agree": 8, "disagree": 0, "too_close_to_tell": 2}, "mean_difference": -0.052, "mean_absolute_difference_as_percent_of_the_mean_size": 14.7, "mean_absolute_difference_in_changes_between_members_as_percent_of_their_mean_size": 26.9}}}]}